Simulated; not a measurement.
{"subject": "a clean grain boundary", "material": "Si (diamond)", "boundary": "Σ11 (332)[1-10] symmetric tilt boundary", "method": "Plane-wave PAW DFT in our DFT code, at 0 K, without vibrations or spin–orbit coupling. The cell is a periodic bicrystal of 100 atoms, with two equivalent boundaries about 15 Å apart. r²SCAN relaxed its atoms (to 0.01 eV/Å, from a shaken start in place of the program's test for saddles) and its third vector, with the other two held at r²SCAN's bulk lattice. The boundary's energy is the bicrystal's excess over the perfect crystal, on the same k-points in the plane. The work of separation is the energy to part one boundary into two faces in the same repeat, so it has no plastic work and no larger reconstruction. The faces are as the cut leaves them, and may keep part of the boundary. r²SCAN relaxed the faces on a coarser mesh, and their energy is on the bicrystal's. The values in HSE06 and PBEsol are single points on r²SCAN's structures, scaled evenly to each method's own bulk volume. The bicrystal's mesh has 6 k-points (5 in HSE06), a Gaussian smearing of 0.01 eV is extrapolated to none, and the smooth cutoff's middle is 450 eV in r²SCAN, 300 eV in HSE06 and 450 eV in PBEsol. The search for lower electronic states was on for these energies.", "search": "Potentials only proposed the structures. 6,220 trials, many with annealing, varied the grains' slide and the boundary's number of atoms, in repeats of up to 2 coincidence cells. Most ran on Tersoff's and Kumagai's potentials for silicon, scaled to this lattice, and the learned potential PET-MAD ranked the best. The first two searches, which were independent, did not end on the same energy. r²SCAN relaxed 3 candidates, and this is the lowest that ended soundly, or the simplest within 0.003 J/m² plus 0.7% of it. The cut is the weakest that the potential found among 76 flat and wavy ones, with the two weakest compared in r²SCAN.", "lab_check": "Our energies of semiconductors' boundaries have no lab check, as we found no usable measurement in Si or Ge.", "our_tests": "These are of samples from all our crystals. Of 62 boundaries searched again, about three times as long and from other seeds, 4 fell by 3 to 5% in energy and no other by over 1%. In 30, grains 1.7 times as thick changed the energy by 1.3% on average (at most 6.5%), and the excess volume by 0.03 Å (10% of its mean). Relaxing 13 again, with no symmetry and the program's own tolerances and test for saddles, left 12 within 0.5%, while one grain of the other transformed. On six, VASP's r²SCAN was within 3% of our DFT code's in the work of separation, and in the energy within 4%, or 0.003 J/m² for a twin of 0.02.", "doubts": ["Its work of separation is an upper bound, as a larger repeat or a further search may find a weaker cut.", "Some of these results are doubtful; see the notes after them."], "geometry": {"relation": "The upper grain is the lower one turned by 180° about the boundary's normal.", "disorientation_deg": 50.5, "lower_grain's_directions": {"x": "[1-10]", "y": "[11-3]"}, "r²SCAN_lattice_constants_A": [5.444, 5.444, 5.444], "in_series": ["symmetric tilt about [1-10], at 129.5° (the tilt angle, which is 0° on (001))", "the misorientation of the (113) twin, on other planes through [1-10], at 90.0° (the plane's inclination to (113))"]}, "boundary_energy_J_m2": {"r²SCAN": 0.437, "HSE06": 0.429, "PBEsol": 0.367}, "work_of_separation_J_m2": {"r²SCAN": 2.91, "HSE06": 2.94, "PBEsol": 2.87}, "agreement": "The methods agree on the sign of the boundary's energy, and span 16% of r²SCAN's value. The methods agree on the sign of the work of separation, and span 2% of r²SCAN's value.", "r²SCAN_form": {"about": "A bond joins atoms within 2.95 Å. An atom is disturbed if its nearest shells, of twelve or more atoms, lie, as a root mean square, over a tenth of the shortest bond from their places in either grain. A hole's radius is the distance from its middle to the nearest nucleus. Counts are for one boundary.", "excess_volume_A3_per_A2": 0.03, "repeat_in_coincidence_cells": 1, "repeat's_area_A2": 69.5, "the_boundary's_plane_is": "a glide plane", "disturbed_atoms_per_nm2": 31.6, "net_bonds_missing_per_nm2": 0.0, "bonds_cut_in_separation_per_nm2": 8.6, "shortest_distances_A": {"bicrystal": {"Si–Si": 2.29}, "bulk": {"Si–Si": 2.36}}, "roomiest_hole's_radius_A": {"bicrystal": 2.64, "bulk": 2.36}}, "r²SCAN_sites": {"about": "The 12 most disturbed of the boundary's unlike sites, and then the bulk's.", "columns": ["element", "height_over_the_boundary_A", "in_each_repeat", "bonds", "shortest_bond_A", "mean_bond_A", "voronoi_volume_A3"], "rows": [["Si", 0.17, 2, 4, 2.3, 2.33, 19.3], ["Si", 1.34, 2, 4, 2.32, 2.33, 20.0], ["Si", 2.12, 2, 4, 2.32, 2.32, 19.4], ["Si", 0.38, 2, 4, 2.35, 2.39, 21.4], ["Si", 0.59, 2, 4, 2.32, 2.34, 20.4], ["Si", 2.08, 2, 4, 2.37, 2.41, 22.6], ["Si", 2.76, 2, 4, 2.29, 2.32, 18.9], ["Si", 2.87, 2, 4, 2.32, 2.36, 20.1], ["Si", 1.78, 2, 4, 2.33, 2.35, 20.1], ["Si", 2.82, 2, 4, 2.32, 2.36, 20.5], ["Si", 3.27, 2, 4, 2.36, 2.39, 21.0], ["Si", 1.09, 2, 4, 2.3, 2.35, 19.9], ["Si", "bulk", null, 4, 2.36, 2.36, 20.2]]}, "band_edges_eV": {"about": "The bicrystal's levels are of its sampled k-points alone, which can miss their extremes by tenths of an eV, and a level within about 0.05 eV of an edge can't be told from it. The grains' edges are the perfect crystal's, aligned by the potentials at the atoms in their middles, and where the grains differ, the edge nearer to midgap is taken, and their offset alone narrows the cell's gap. A level beyond its edge, or a gap wider than the crystal's, comes from that sampling or the thin grains, and means only that no level was found in the gap there.", "r²SCAN": {"gap": 0.82, "the_perfect_crystal's_gap": 0.8, "highest_filled_level_over_the_valence_edge": -0.06, "lowest_empty_level_over_the_conduction_edge": -0.03}, "HSE06": {"gap": 1.2, "the_perfect_crystal's_gap": 1.14, "highest_filled_level_over_the_valence_edge": -0.06, "lowest_empty_level_over_the_conduction_edge": 0.01}, "PBEsol": {"gap": 0.53, "the_perfect_crystal's_gap": 0.49, "highest_filled_level_over_the_valence_edge": -0.05, "lowest_empty_level_over_the_conduction_edge": -0.01}}, "r²SCAN_other_forms": [{"repeat_in_coincidence_cells": 1, "boundary_energy_J_m2": 0.454, "excess_volume_A3_per_A2": 0.13}, {"repeat_in_coincidence_cells": 1, "boundary_energy_J_m2": 0.509, "excess_volume_A3_per_A2": 0.04}], "r²SCAN_structure": {"about": "The relaxed bicrystal, in Cartesian Å. One boundary lies at z = 14.54, and the other at about 0.", "cell": [[3.85, 0.0, 0.0], [0.0, 18.057, 0.0], [0.0, 0.0, 29.076]], "atoms": ["Si 1.92 2.12 0.17", "Si 0.00 5.42 0.38", "Si 0.00 0.84 0.59", "Si 1.92 4.23 1.09", "Si 1.92 8.54 1.34", "Si 0.00 7.30 1.78", "Si 1.92 14.84 2.08", "Si 0.00 11.51 2.12", "Si 1.92 10.37 2.76", "Si 0.00 0.18 2.82", "Si 0.00 13.71 2.87", "Si 1.92 16.95 3.27", "Si 1.92 3.63 3.38", "Si 0.00 2.33 3.87", "Si 0.00 6.80 4.13", "Si 1.92 5.58 4.70", "Si 1.92 9.97 5.01", "Si 0.00 13.31 5.21", "Si 0.00 8.74 5.51", "Si 1.92 16.59 5.65", "Si 1.92 12.12 5.91", "Si 0.00 1.92 6.19", "Si 0.00 15.37 6.30", "Si 1.92 0.67 6.71", "Si 1.92 5.15 7.02", "Si 0.00 3.88 7.52", "Si 0.00 8.36 7.83", "Si 1.92 11.71 8.23", "Si 1.92 7.11 8.35", "Si 0.00 14.97 8.63", "Si 0.00 10.50 8.89", "Si 1.92 0.29 9.03", "Si 1.92 13.77 9.33", "Si 0.00 17.12 9.53", "Si 0.00 3.45 9.84", "Si 1.92 2.23 10.41", "Si 1.92 6.70 10.66", "Si 0.00 5.40 11.16", "Si 0.00 10.14 11.26", "Si 1.92 13.38 11.67", "Si 1.92 8.85 11.72", "Si 0.00 16.71 11.78", "Si 1.92 15.57 12.42", "Si 0.00 12.25 12.46", "Si 1.92 1.73 12.76", "Si 0.00 0.49 13.20", "Si 0.00 4.80 13.45", "Si 1.92 8.19 13.95", "Si 1.92 3.61 14.16", "Si 0.00 6.91 14.36", "Si 1.92 15.94 14.71", "Si 0.00 12.64 14.91", "Si 0.00 17.22 15.13", "Si 1.92 13.82 15.63", "Si 1.92 9.52 15.87", "Si 0.00 10.75 16.32", "Si 1.92 3.22 16.61", "Si 0.00 6.54 16.66", "Si 1.92 7.68 17.30", "Si 0.00 17.88 17.35", "Si 0.00 4.35 17.41", "Si 1.92 1.11 17.81", "Si 1.92 14.43 17.92", "Si 0.00 15.72 18.41", "Si 0.00 11.25 18.67", "Si 1.92 12.48 19.24", "Si 1.92 8.09 19.55", "Si 0.00 4.74 19.75", "Si 0.00 9.31 20.05", "Si 1.92 1.47 20.18", "Si 1.92 5.94 20.45", "Si 0.00 16.14 20.73", "Si 0.00 2.68 20.84", "Si 1.92 17.39 21.25", "Si 1.92 12.91 21.56", "Si 0.00 14.17 22.05", "Si 0.00 9.70 22.37", "Si 1.92 6.35 22.77", "Si 1.92 10.95 22.88", "Si 0.00 3.09 23.17", "Si 0.00 7.56 23.43", "Si 1.92 17.77 23.57", "Si 1.92 4.28 23.86", "Si 0.00 0.94 24.07", "Si 0.00 14.60 24.37", "Si 1.92 15.83 24.95", "Si 1.92 11.36 25.20", "Si 0.00 12.66 25.70", "Si 0.00 7.92 25.80", "Si 1.92 4.68 26.21", "Si 1.92 9.21 26.26", "Si 0.00 1.35 26.31", "Si 1.92 2.49 26.96", "Si 0.00 5.81 27.00", "Si 1.92 16.33 27.29", "Si 0.00 17.57 27.74", "Si 0.00 13.26 27.99", "Si 1.92 9.87 28.49", "Si 1.92 14.45 28.70", "Si 0.00 11.15 28.90"]}, "notes_on_the_results": {"doubts": ["The grains are distorted even in their middles (an atom's neighbours lie up to 0.16 Å from their places), so the two boundaries interact. ", "Its other forms may differ from it only in their grains' thickness.", "In r²SCAN, HSE06 and PBEsol the cleaved cell is spin-polarised."]}, "run_times": ["search for the boundary's low forms, on Tersoff's potential for silicon (in LAMMPS) and the learned potential PET-MAD, 3 runs: 1,228 to 1,462 s each on 16 vCPUs (AMD EPYC).", "search for the boundary's low forms, on Kumagai's potential for silicon (in LAMMPS) and the learned potential PET-MAD, 2 runs: 1,234 to 1,472 s each on 16 vCPUs (AMD EPYC).", "r²SCAN relaxation of the bulk, in our DFT code (2 atoms): 4 s on 16 vCPUs (AMD EPYC).", "r²SCAN relaxation of one form of the boundary, with single points of it and of the perfect crystal, in our DFT code, 3 runs (100 to 108 atoms): 41 to 57 s each on 16 vCPUs (AMD EPYC).", "search for the boundary's lowest vacancy and self-interstitial, on the search's potentials (300 atoms): 100 s on 16 vCPUs (AMD EPYC).", "r²SCAN relaxation of the boundary's supercell, in our DFT code, 2 runs (300 atoms): 22 to 52 s each on 16 vCPUs (AMD EPYC).", "search for the weakest cut, on the learned potential PET-MAD (100 atoms): 85 s on 16 vCPUs (AMD EPYC).", "r²SCAN relaxation and single point of the cleaved cell, in our DFT code, 2 runs (100 atoms): 988 to 1,440 s each on 16 vCPUs (AMD EPYC).", "r²SCAN single points of the bicrystal and the perfect crystal, in our DFT code, 3 runs (100 to 108 atoms): 79 to 117 s each on 16 vCPUs (AMD EPYC, Intel Xeon).", "HSE06 relaxation of the bulk, in our DFT code (2 atoms): 17 s on 16 vCPUs (AMD EPYC).", "HSE06 single points of the bicrystal and the perfect crystal, in our DFT code (100 atoms): 21 s on one H200.", "HSE06 single point of the cleaved cell, in our DFT code (100 atoms): 20 s on one H200.", "PBEsol relaxation of the bulk, in our DFT code (2 atoms): 4 s on 16 vCPUs (AMD EPYC).", "PBEsol single points of the bicrystal and the perfect crystal, in our DFT code (100 atoms): 69 s on 16 vCPUs (Intel Xeon).", "PBEsol single point of the cleaved cell, in our DFT code (100 atoms): 89 s on 16 vCPUs (AMD EPYC)."]}